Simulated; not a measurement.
{"reaction": "InF3 + Al(C2H5)3 → In(C2H5)F2 + Al(C2H5)2F", "what": "Exchange of ligands in the gas: F on In changes places with C2H5 on the Al of Al(C2H5)3.", "about": "One reaction of two uncharged molecules in the gas. The first is a precursor for atomic layer or chemical vapour deposition, a fragment of one or the product of its earlier exchanges, and the other a co-reactant, etchant, by-product or radical that it may meet. Such reactions run where doses overlap, and are only analogues of those on a surface. The reaction was listed by rule, so the same pair may react faster in another way, and its molecules may never have been made. Each is taken as a monomer, though some, such as BH3 and many of Al's, dimerise. Formulas show which atoms are joined, and no multiple bonds.", "method": {"program": "PySCF 2.15.1, in Gaussian basis sets with density fitting. Elements beyond Kr have scalar-relativistic core potentials, and lighter ones no relativity.", "search": "The learned potential OrbMol-v2 searched each molecule's shapes, conformers and spins. It sought the path from random guesses with the bonds half made, and by drawing the free molecules together, and followed each saddle down on both sides. Isomers of one complex are taken to interconvert freely.", "structures": "The lowest few forms of each molecule and the lowest path's saddles were relaxed in ωB97X-D3(BJ), in def2-TZVP with def2-SVP on C and H. So were that path's intermediates, and the reactants' complex and the deepest one where the potential binds them by over 34 kJ/mol, in one whole spin. That functional also gave the harmonic vibrations (by finite differences), the dipoles, the Mayer bond orders and the Hirshfeld charges, whose free atoms are spherical, spin-restricted Hartree–Fock ones.", "energies": "Single points on those structures in def2-TZVPD, with no counterpoise correction. ωB97M-V is the main method, and each molecule has the spin that is lowest in it. Open shells are unrestricted, and so is a singlet saddle, pair's complex or molecule with a partly filled d shell, where ωB97X-D3(BJ) finds that lower. Those states were tested for stability only in that functional, from which the others start. The d⁰ molecules of Cr, Ru and Os were tested too, unless a doubt says otherwise, but are taken as open shells only where all four functionals prefer that by 8 kJ/mol or more, since exact exchange favours it. Other singlet molecules are restricted and untested. r²SCAN has no exact exchange, and usually puts barriers too low. Spin–orbit coupling is left out, but for the levels of free O, OH and halogen atoms, which are from separate first-order PBE0 runs in our DFT code.", "CCSD(T)": "On restricted Hartree–Fock orbitals with a frozen core, in def2-TZVPP, plus MP2's change on going to def2-QZVPP. It isn't extrapolated to a complete basis. Transition metals' outer s and p shells, and the d shells of Ga to Br and In to I, are correlated in these valence bases with no counterpoise correction, which overbinds their saddles and complexes (by up to 26 kJ/mol, or 39%, in a few tests in MP2).", "thermal_terms": "Ideal gases at 1 bar, of rigid rotors with unscaled harmonic vibrations, each in one conformer. The entropy of modes under about 100 cm⁻¹ is damped by Grimme's formula. All the methods share these terms.", "rates": "Transition-state theory from the free reactants over each saddle, with Eckart's tunnelling. That is in series with their meeting, as hard spheres 5 Å across, and with the products' parting, by detailed balance with such a meeting (or for a single product, with its falling apart at kT/h). They're forward rates, in the limit of high pressure, with any complex in a steady state. An error of 10 kJ/mol changes one eightfold at 300 °C. The shared entropies' error can be tenfold too, and isn't in the spread."}, "known_errors": ["Against measurements on small molecules, ωB97M-V missed three of our five marks. Its reaction enthalpies are off by 7 kJ/mol on average (8%) in 27 cases with no transition metal, which passed, and by 20 (24%) in 14 with one, which missed. Its 16 rates of abstraction are off threefold on average, which passed. Its 12 other rates are off twentyfold, and their changes between like cases by 106%, which missed. The worst are its only two of transition metals: Ti(NMe2)4 with NH3 is ten million times too slow, for no known reason, and Fe(CO)4 with H2, which changes spin, 20,000 times too fast. Its 20 activation energies are off by 7 kJ/mol (42%), which missed. In that order CCSD(T), which lacks that Ti case, is off by 6%, 16%, elevenfold, eightfold and 21%. Four more cases have no calculated rate. Nearly all the rates are of silanes and germanes, and none is of Mo, W, Ru, Rh or Ir, nor of an exchange between centres, a silylation, an addition to an oxo or a transfer of O.", "In 47 random cases with a rate, most of them small, a separate search from other random starts gave one over ten times higher in 1 (2%), by 300,000 times, and over ten times lower in 2.", "DFT refines only the potential's lowest saddle for a stage, unless that fails. "], "molecules": {"InF3": {"spin": "singlet", "reacting_bonds": ["In–F 1.92 Å, order 0.91"], "charges_e": ["In +0.99"], "dipole_D": 0.01, "symmetry_number": 6}, "Al(C2H5)3": {"spin": "singlet", "reacting_bonds": ["Al–C 1.96 Å, order 1.03"], "charges_e": ["Al +0.57"], "dipole_D": 0.0, "symmetry_number": 3}, "In(C2H5)F2": {"spin": "singlet", "reacting_bonds": ["In–C 2.12 Å, order 1.04"], "charges_e": ["In +0.78"], "dipole_D": 4.89, "symmetry_number": 1}, "Al(C2H5)2F": {"spin": "singlet", "reacting_bonds": ["Al–F 1.67 Å, order 1.06"], "charges_e": ["Al +0.63"], "dipole_D": 1.93, "symmetry_number": 1}}, "reaction_enthalpy_at_298_K_kJ_mol": {"ωB97M-V": -170.5, "PW6B95-D3(BJ)": -174.8, "PBE0-D3(BJ)": -170.8, "r²SCAN-D4": -171.7, "CCSD(T)": -176.1, "range": "5.6 kJ/mol, 3% of their mean size", "signs": "agree"}, "of_which_zero_point_kJ_mol": 4.3, "reaction_entropy_at_298_K_J_mol_K": 18.6, "ωB97M-V_reaction_free_energy_at_1_bar_kJ_mol": {"100 °C": -177.5, "200 °C": -179.3, "300 °C": -181.1, "400 °C": -182.8}, "paths": [{"whole_spin": "singlet", "tries": 88, "path": "The lowest found. A lower one may exist.", "stages": [{"no_barrier": "On the potential the free reactants can fall together into the products' complex with no barrier. ωB97X-D3(BJ) single points at 24 places on that approach, from +3 to -386 kJ/mol over those molecules in their lowest spins, show none over 4 kJ/mol, though one between two of them wouldn't show, and that functional and basis tend to bind more than ωB97M-V does."}], "lowest_complexes_found": [{"what": "the products' complex", "enthalpy_over_the_free_reactants_at_298_K_kJ_mol": {"ωB97M-V": -367.7, "PW6B95-D3(BJ)": -370.1, "PBE0-D3(BJ)": -360.9, "r²SCAN-D4": -373.1, "range": "12.2 kJ/mol, 3% of their mean size", "signs": "agree"}, "entropy_at_298_K_J_mol_K": -172.6, "parting": ["In–F 2.15 Å, order 0.30", "Al–C 4.39 Å, order 0.00"], "forming": ["In–C 2.11 Å, order 1.07", "Al–F 1.82 Å, order 0.63"], "other_bonds_between_the_two": ["F–Al 1.82 Å, order 0.64"], "charge_on_the_first_reactants_atoms_e": -0.08}]}], "rates": {"no_saddle": "The methods enter only by the reaction's free energy, so their agreement says nothing of the rate's error.", "°C": [100, 200, 300, 400], "log10_rate_constant_cm3_per_molecule_and_s": {"hard spheres": [-9.6, -9.5, -9.5, -9.4]}, "ωB97M-V_log10_chance_per_collision": [0.0, 0.0, 0.0, 0.0], "ωB97M-V_limited_at_300_°C_by": "the reactants' meeting, so this is only a ceiling, and the need to line up can make the real rate far lower"}, "doubts": ["Some of these results are doubtful; see the notes after them."], "notes_on_the_results": {"doubts": ["At 100 °C and 1 bar a complex's free energy in ωB97M-V is 125 kJ/mol under both the free reactants' and the products'. So once collisions have cooled it the pair can be held there, and the products may come far more slowly than this rate, which counts only free reactants."]}, "run_times": ["search over shapes, conformers and spins, with the learned potential OrbMol-v2, 4 runs (4 to 22 atoms): 21 to 98 s each on 4 vCPUs (AMD EPYC, Intel Xeon).", "ωB97X-D3(BJ) relaxations and vibrations, and single points in four functionals, in PySCF (4 atoms): 51 s on 4 vCPUs (AMD EPYC).", "ωB97X-D3(BJ) relaxations and vibrations, and single points in four functionals, in PySCF, 3 runs (10 to 22 atoms): 164 to 856 s each on 8 vCPUs (AMD EPYC, Intel Xeon).", "search for a reaction's path, with the learned potential OrbMol-v2 (26 atoms): 901 s on 16 vCPUs (AMD EPYC).", "ωB97X-D3(BJ) single points along a path, in PySCF (26 atoms): 591 s on 16 vCPUs (AMD EPYC).", "ωB97X-D3(BJ) relaxation of a complex, its vibrations, and single points in four functionals, in PySCF, 2 runs (26 atoms): 1,905 to 2,609 s each on 16 vCPUs (AMD EPYC).", "CCSD(T) in a triple-zeta basis, and MP2 in that and a quadruple-zeta one, in PySCF (4 atoms): 72 s on 4 vCPUs (AMD EPYC).", "CCSD(T) in a triple-zeta basis, and MP2 in that and a quadruple-zeta one, in PySCF (22 atoms): 1,993 s on 32 vCPUs (AMD EPYC).", "CCSD(T) in a triple-zeta basis, and MP2 in that and a quadruple-zeta one, in PySCF (10 atoms): 562 s on 8 vCPUs (AMD EPYC).", "CCSD(T) in a triple-zeta basis, and MP2 in that and a quadruple-zeta one, in PySCF (16 atoms): 998 s on 16 vCPUs (AMD EPYC)."]}